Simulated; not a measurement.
{"material": "Pm-3m ScPt(110) on I-42d ZnSnAs₂(110)", "family": "metals on semiconductors and insulators", "design": {"substrate": "ZnSnAs2", "film": "ScPt", "fit": 1}, "method": "One abrupt interface between two stoichiometric slabs in vacuum, at 0 K, with the film strained to the substrate. Indices are on the axes of each space group's standard setting. Each crystal was relaxed beforehand in r²SCAN+rVV10 in VASP. The learned potential PET-MAD ranked its faces and endings, and with D3 chose the arrangement, and but for magnetic metals and some other magnets set the film's thinning and inner displacements and each slab's far face, which DFT holds as they are. r²SCAN+rVV10 in our DFT code (PAW, 480 eV, dipole correction) relaxed up to 6 Å on each side of the interface, and the same atoms of each slab alone, for up to three pairs of endings. The values are those of the pair with the highest work of separation less the cost of its two cuts, which is the potential's less what the bare slabs gain in DFT. Band edges are those of the unstrained bulk crystals in HSE06, plus any spin–orbit shift from r²SCAN in VASP, lined up by the atoms' potentials in each slab's middle, and followed to the interface along any field there.", "check_against_measurements": {"summary": "The barriers were compared with published measurements on 249 pairs, whatever face was measured and with a pair's two barriers related by its measured gap, and were 0.45 eV off for electrons and 0.53 for holes (root mean square), with the largest misses on wide gaps. Their differences between two substrates under one metal beat predicting none, though for electrons only narrowly without the gaps of over 5 eV, but those between two metals on one substrate didn't: they were 0.44 eV off against 0.38, though 70% of those measured at 0.2 eV or more had the right sign. The works were compared with those of 62 pairs, mostly from liquid drops on ceramics or glass and then raised by 28% (the median by which the solid metals' calculated surface energies exceed their liquids' measured surface tensions), and were 0.76 J/m² too high on average, most of all on nitrides, SiC and diamond, and their differences were worse than predicting none (1.04 against 0.54 J/m²). The dipole is unchecked. Where two metals' barriers were calculated to differ by 0.65 eV or more, the measured difference was typically a third of that, so a ranking of metals is the calculation's, and may not hold in real contacts. The 25 electron barriers that were calculated at 0.6 eV or less, with 1.5 eV or more for holes, were 0.5 eV too low on average. About a fifth of the library was added after this comparison: most of its magnets, ordered alloys and semimetals, every crystal of over 24 atoms, and those with Pr, Nd or a noble gas. Eleven electron barriers with those metals, seven of them Cr's, were then 0.77 eV off, or 0.43 without Cr on BN, which was 2.2 eV too low. Three more were stopped unfinished.", "properties": {"electron barrier": {"bar": "missed, with an error in a change of substrate of 0.63 eV, against a bar of 0.40 and 1.31 for predicting no change", "least_change_taken_as_resolved": "0.65 eV"}, "hole barrier": {"bar": "missed, with an error in a change of substrate of 0.80 eV, against a bar of 0.40 and 1.71 for predicting no change", "least_change_taken_as_resolved": "0.8 eV"}}, "failed": {"a barrier's change between two metals on one substrate": "an error of 0.44 eV, against a bar of 0.40 and 0.38 for predicting no change", "work of separation": "an error in a change of 1.04 J/m², against a bar of 0.45 and 0.54 for predicting no change"}}, "known_limit": "Against measurements of liquid metals on crystals with a gap, this method's works of separation did worse than predicting no change. They are those of ideal, clean faces, and can be many times the measured ones, above all on diamond, SiC and nitrides. Our DFT code often warns that a k-mesh, which is shifted off Γ, lacks the crystal's symmetry. For 107 bulk crystals with that warning, the HSE06 gaps were within 0.1 eV of VASP's. Its effect on the slabs is untested.", "warnings": ["Nothing tests how far the two crystals would react in time, or whether this interface could be grown. Other faces, endings or oxygen contents can give very different values."], "caution": "Some of these results are doubtful; see the notes after them.", "substrate": {"formula": "ZnSnAs2", "space_group": "I-42d", "lattice_lengths_A": [5.851, 5.851, 11.709], "face": "(110)", "cells_in_the_ending": 1, "outer_planes_before_relaxing": "ZnSnAs₂, ZnSnAs₂ at 2.2 Å", "on_the_relaxed_bare_face": "each element's outermost atom lies at a depth of 0.0 Å for As, 0.7 Å for Sn and 0.8 Å for Zn", "hse06_gap_eV": 0.64, "r2scan_rvv10_gap_without_spin_orbit_coupling_eV": 0.35, "spin_orbit_coupling_included": true, "bare_ionisation_energy_eV": 5.12, "bare_electron_affinity_eV": 4.48}, "film": {"formula": "ScPt", "space_group": "Pm-3m", "lattice_lengths_A": [3.282, 3.282, 3.282], "face": "(110)", "cells_in_the_ending": 1, "outer_planes_before_relaxing": "ScPt, ScPt at 2.3 Å", "on_the_relaxed_bare_face": "each element's outermost atom lies at a depth of 0.0 Å for Sc and 0.2 Å for Pt", "note": "The lattice lengths are the unstrained crystal's, and the bare levels the strained film's.", "bare_work_function_eV": 3.7}, "fit": "6 cells of ScPt(110) on 2 of ZnSnAs₂(110), with [1-12] along [1-10], in 96.9 Å² and 148 atoms; the film is strained by +3.0% and +2.9% in the plane and −2.6% along its normal", "values": {"electron_barrier_eV": -0.07, "hole_barrier_eV": 0.71, "work_of_separation_J_per_m2": 1.92, "shortest_distance_across_A": 2.53, "interface_dipole_eV": -0.71}, "standard_errors": {"electron_barrier_eV": 0.2, "hole_barrier_eV": 0.2, "interface_dipole_eV": 0.2}, "definitions": {"electron_barrier_eV": "The substrate's conduction edge less the Fermi level.", "hole_barrier_eV": "The Fermi level less the substrate's valence edge.", "work_of_separation_J_per_m2": "The energy to part the interface into two relaxed slabs, with the film still strained.", "shortest_distance_across_A": "The shortest distance between an atom of the substrate and one of the film.", "interface_dipole_eV": "How far joining raises the film's levels against the substrate's, from where a common vacuum level puts them.", "standard_errors": "Rough allowances for tied endings, a field in a slab, charge in r²SCAN's bands or a semimetal's gap on the k-mesh. They aren't statistical, and leave out the method's own error."}, "search": ["the learned potential PET-MAD, with D3's dispersion, relaxed 32 placings, and has a work of separation of 1.97 J/m² for this one", "ZnSnAs₂ ends, before relaxing and in one cell of its face, in ZnSnAs₂, ZnSnAs₂ at 2.2 Å", "ScPt ends, before relaxing and in one cell of its face, in ScPt, ScPt at 2.3 Å"], "other_endings": [], "bonding": "shortest distance across 2.53 Å (Pt–As, the film's atom first); contacts within 1.17 times their covalent radii and 0.7 Å of both atoms' shortest: Pt–As 4.1 per nm² at 2.53–2.79 Å, Pt–Zn 2.1 per nm² at 2.57–2.58 Å, Pt–Sn 2.1 per nm² at 2.61–2.83 Å, Sc–As 8.3 per nm² at 2.76–3.00 Å, Sc–Zn 3.1 per nm² at 2.80–3.19 Å, Sc–Sn 3.1 per nm² at 2.93–3.19 Å", "structure": {"cell_A": [[4.775, 6.757, 0.0], [-9.562, 6.757, 0.0], [0.0, 0.0, 46.08]], "symbols": "As Zn Sn As As Zn Sn As As Zn Sn As As Zn Sn As As Zn Sn As As Zn Sn As As Zn Sn As As Zn Sn As As Zn Sn As As Zn Sn As As Zn Sn As As Zn Sn As As Zn Sn As As Zn Sn As As Zn Sn As As Zn Sn As As Zn Sn As As Zn Sn As As Zn Sn As As Zn Sn As As Zn Sn As As Zn Sn As Sc Pt Sc Pt Sc Pt Sc Pt Sc Pt Sc Pt Sc Pt Sc Pt Sc Pt Sc Pt Sc Pt Sc Pt Sc Pt Sc Pt Sc Pt Sc Pt Sc Pt Sc Pt Sc Pt Sc Pt Sc Pt Sc Pt Sc Pt Sc Pt Sc Pt Sc Pt Sc Pt Sc Pt Sc Pt Sc Pt", "substrate_atoms": 88, "positions_from_the_learned_potential_A": [[-4.71, 10.83, 7.05], [-6.89, 9.85, 7.72], [-9.19, 6.59, 7.68], [-6.96, 7.55, 7.0], [1.25, 4.32, 9.23], [-6.06, 6.8, 9.18], [-3.58, 10.11, 9.31], [-3.69, 7.49, 9.44], [-7.22, 7.52, 11.27], [-4.78, 13.5, 11.41], [-7.17, 10.14, 11.39], [-4.71, 11.05, 11.5], [-3.53, 7.68, 13.36], [-1.2, 3.38, 13.45], [-5.98, 6.76, 13.45], [1.14, 4.14, 13.55], [-4.84, 10.9, 15.42], [2.39, 3.38, 15.52], [-0.0, 0.0, 15.52], [-7.12, 7.68, 15.62], [1.25, 4.3, 17.49], [-5.98, 6.76, 17.59], [-1.2, 3.38, 17.59], [-3.65, 7.52, 17.69], [-7.23, 7.52, 19.56], [-0.0, 0.0, 19.66], [2.39, 3.38, 19.66], [-4.73, 11.06, 19.76], [-3.53, 7.68, 21.63], [-3.59, 10.14, 21.73], [-5.98, 6.76, 21.73], [1.14, 4.14, 21.82], [-4.88, 10.91, 23.65], [-7.18, 10.11, 23.74], [-9.56, 6.76, 23.79], [-7.11, 7.68, 23.94], [1.27, 4.32, 25.68], [1.17, 6.74, 25.83], [-1.17, 3.39, 25.87], [-3.64, 7.54, 26.01], [-7.1, 7.49, 28.12], [4.58, 6.87, 28.04], [2.38, 3.48, 27.92], [-4.61, 10.96, 27.99], [-2.31, 4.08, 7.05], [0.28, 9.85, 7.72], [-2.02, 6.59, 7.68], [0.21, 7.55, 7.0], [-5.92, 4.32, 9.23], [1.11, 6.8, 9.18], [-1.18, 3.35, 9.31], [3.48, 7.49, 9.44], [-0.05, 7.52, 11.27], [-2.39, 6.75, 11.41], [-4.77, 3.39, 11.39], [-2.32, 4.29, 11.5], [-1.14, 0.92, 13.36], [-3.59, 10.14, 13.45], [1.19, 6.76, 13.45], [-1.26, 10.9, 13.55], [-2.45, 4.14, 15.42], [-4.78, 3.38, 15.52], [-2.39, 6.76, 15.52], [0.05, 7.68, 15.62], [-5.92, 4.3, 17.49], [1.19, 6.76, 17.59], [-3.59, 10.14, 17.59], [3.52, 7.52, 17.69], [-0.06, 7.52, 19.56], [-2.39, 6.76, 19.66], [-4.78, 3.38, 19.66], [-2.34, 4.3, 19.76], [-1.14, 0.92, 21.63], [-1.2, 3.38, 21.73], [1.19, 6.76, 21.73], [-1.26, 10.9, 21.82], [-2.43, 4.15, 23.71], [-4.74, 3.37, 23.73], [-2.4, 6.76, 23.8], [0.04, 7.7, 23.9], [-5.89, 4.36, 25.63], [-6.01, 6.79, 25.97], [-3.54, 10.16, 25.74], [3.51, 7.53, 25.98], [0.17, 7.54, 27.98], [-2.21, 6.83, 27.85], [-0.37, 10.24, 27.95], [-2.31, 4.24, 28.11], [1.09, 2.25, 39.08], [-6.09, 10.69, 38.87], [-6.08, 9.0, 36.84], [1.08, 3.93, 36.87], [1.09, 2.24, 34.6], [-6.08, 10.69, 34.6], [-6.02, 9.03, 32.37], [1.07, 4.03, 32.28], [1.04, 2.15, 30.15], [-6.04, 10.82, 30.4], [-3.7, 5.63, 39.08], [-1.31, 7.31, 38.87], [-1.3, 5.62, 36.84], [-3.7, 7.31, 36.87], [-3.69, 5.62, 34.6], [-1.3, 7.31, 34.6], [-1.28, 5.64, 32.37], [-3.63, 7.44, 32.23], [-3.67, 5.6, 30.12], [-1.32, 7.31, 30.23], [1.08, 5.63, 39.08], [3.47, 7.31, 38.87], [3.48, 5.62, 36.84], [1.08, 7.31, 36.87], [1.09, 5.62, 34.6], [3.48, 7.31, 34.6], [3.54, 5.61, 32.46], [1.16, 7.24, 32.25], [1.15, 5.63, 29.96], [3.51, 7.22, 30.37], [-3.7, 9.0, 39.08], [-1.32, 10.69, 38.87], [-1.3, 9.0, 36.84], [-3.7, 10.69, 36.87], [-3.69, 9.0, 34.6], [-1.3, 10.69, 34.6], [-1.22, 8.97, 32.38], [-3.56, 10.59, 32.24], [-3.6, 9.05, 29.9], [-1.25, 10.71, 30.37], [1.08, 9.0, 39.08], [-1.31, 3.93, 38.87], [-1.3, 2.25, 36.84], [-3.7, 3.93, 36.87], [1.09, 9.0, 34.6], [-1.3, 3.93, 34.6], [-1.25, 2.24, 32.42], [-3.62, 3.89, 32.33], [1.37, 8.94, 30.04], [-1.06, 3.92, 30.28], [-3.7, 12.38, 39.08], [-6.09, 7.31, 38.87], [-6.08, 5.62, 36.84], [-8.48, 7.31, 36.87], [-3.69, 12.38, 34.6], [-6.08, 7.31, 34.6], [-6.0, 5.65, 32.43], [-8.36, 7.29, 32.4], [-3.52, 12.38, 30.1], [-5.77, 7.32, 30.25]], "relaxed_positions_A": [[-4.71, 10.83, 7.05], [-6.89, 9.85, 7.72], [-9.19, 6.59, 7.68], [-6.96, 7.55, 7.0], [1.25, 4.32, 9.23], [-6.06, 6.8, 9.18], [-3.58, 10.11, 9.31], [-3.69, 7.49, 9.44], [-7.22, 7.52, 11.27], [-4.78, 13.5, 11.41], [-7.17, 10.14, 11.39], [-4.71, 11.05, 11.5], [-3.53, 7.68, 13.36], [-1.2, 3.38, 13.45], [-5.98, 6.76, 13.45], [1.14, 4.14, 13.55], [-4.84, 10.9, 15.42], [2.39, 3.38, 15.52], [0.0, 0.0, 15.52], [-7.12, 7.68, 15.62], [1.25, 4.3, 17.49], [-5.98, 6.76, 17.59], [-1.2, 3.38, 17.59], [-3.65, 7.52, 17.69], [-7.23, 7.52, 19.56], [0.0, 0.0, 19.66], [2.39, 3.38, 19.66], [-4.73, 11.06, 19.76], [-3.53, 7.68, 21.63], [-3.59, 10.14, 21.73], [-5.98, 6.76, 21.73], [1.14, 4.14, 21.82], [-4.87, 10.91, 23.65], [-7.17, 10.09, 23.73], [-9.55, 6.77, 23.81], [-7.09, 7.67, 23.94], [1.29, 4.31, 25.66], [1.17, 6.74, 25.82], [-1.15, 3.4, 25.89], [-3.63, 7.54, 26.01], [-7.1, 7.53, 28.14], [4.58, 6.85, 28.06], [2.35, 3.51, 27.93], [-4.62, 10.98, 27.98], [-2.31, 4.08, 7.05], [0.28, 9.85, 7.72], [-2.02, 6.59, 7.68], [0.21, 7.55, 7.0], [-5.92, 4.32, 9.23], [1.11, 6.8, 9.18], [-1.18, 3.35, 9.31], [3.48, 7.49, 9.44], [-0.05, 7.52, 11.27], [-2.39, 6.75, 11.41], [-4.77, 3.39, 11.39], [-2.32, 4.29, 11.5], [-1.14, 0.92, 13.36], [-3.59, 10.14, 13.45], [1.19, 6.76, 13.45], [-1.26, 10.9, 13.55], [-2.45, 4.14, 15.42], [-4.78, 3.38, 15.52], [-2.39, 6.76, 15.52], [0.05, 7.68, 15.62], [-5.92, 4.3, 17.49], [1.19, 6.76, 17.59], [-3.59, 10.14, 17.59], [3.52, 7.52, 17.69], [-0.06, 7.52, 19.56], [-2.39, 6.76, 19.66], [-4.78, 3.38, 19.66], [-2.34, 4.3, 19.76], [-1.14, 0.92, 21.63], [-1.2, 3.38, 21.73], [1.19, 6.76, 21.73], [-1.26, 10.9, 21.82], [-2.42, 4.14, 23.72], [-4.74, 3.38, 23.75], [-2.41, 6.75, 23.81], [0.04, 7.7, 23.89], [-5.87, 4.36, 25.67], [-6.02, 6.8, 26.01], [-3.53, 10.17, 25.75], [3.51, 7.53, 25.99], [0.22, 7.48, 28.0], [-2.21, 6.84, 27.87], [-0.41, 10.13, 27.97], [-2.35, 4.23, 28.13], [1.02, 2.26, 39.09], [-6.16, 10.7, 38.88], [-6.15, 9.01, 36.85], [1.01, 3.94, 36.88], [1.03, 2.25, 34.62], [-6.15, 10.7, 34.62], [-6.05, 9.03, 32.39], [1.02, 3.96, 32.33], [1.02, 2.16, 30.16], [-5.97, 10.78, 30.42], [-3.76, 5.64, 39.09], [-1.38, 7.32, 38.88], [-1.37, 5.64, 36.85], [-3.77, 7.32, 36.88], [-3.76, 5.63, 34.62], [-1.37, 7.32, 34.62], [-1.3, 5.64, 32.38], [-3.66, 7.41, 32.3], [-3.69, 5.64, 30.15], [-1.34, 7.28, 30.25], [1.02, 5.64, 39.09], [3.4, 7.32, 38.88], [3.41, 5.64, 36.85], [1.01, 7.32, 36.88], [1.02, 5.63, 34.62], [3.41, 7.32, 34.62], [3.51, 5.61, 32.45], [1.14, 7.29, 32.29], [1.19, 5.62, 30.01], [3.48, 7.21, 30.37], [-3.76, 9.01, 39.09], [-1.38, 10.7, 38.88], [-1.37, 9.01, 36.85], [-3.77, 10.7, 36.88], [-3.76, 9.01, 34.62], [-1.37, 10.7, 34.62], [-1.24, 8.98, 32.37], [-3.53, 10.65, 32.29], [-3.58, 9.07, 29.94], [-1.27, 10.72, 30.35], [1.01, 9.01, 39.09], [-1.38, 3.94, 38.88], [-1.37, 2.26, 36.85], [-3.77, 3.94, 36.88], [1.02, 9.01, 34.62], [-1.36, 3.94, 34.62], [-1.29, 2.26, 32.42], [-3.64, 3.9, 32.35], [1.4, 8.92, 30.04], [-1.0, 3.97, 30.26], [-3.77, 12.39, 39.09], [-6.16, 7.32, 38.88], [-6.15, 5.64, 36.85], [-8.55, 7.32, 36.88], [-3.76, 12.39, 34.62], [-6.15, 7.32, 34.62], [-6.04, 5.68, 32.43], [-8.4, 7.29, 32.4], [-3.5, 12.37, 30.09], [-5.73, 7.38, 30.26]], "largest_force_eV_per_A": 0.051}, "notes_on_the_results": {"warnings": ["The Fermi level has reached r²SCAN's own conduction band, whose carriers hold it back, so the barriers are less sure. The edges are read just behind the relaxed atoms.", "A negative barrier's size isn't reliable, since the edges were corrected after the charge had settled, and the k-mesh misses the band's extremum. It means that there is little or no barrier, and that the other is about the gap."]}, "run_times": ["structure search with the learned potential PET-MAD and D3 (148 atoms): 322 s on 16 vCPUs (AMD EPYC).", "r²SCAN+rVV10 potentials and edges of a bulk crystal in our DFT code (8 atoms): 6 s on 16 vCPUs (AMD EPYC).", "HSE06 band edges of a bulk crystal in our DFT code (8 atoms): 9 s on 16 vCPUs (AMD EPYC).", "r²SCAN+rVV10 relaxation of a slab in our DFT code, 3 runs (60 to 148 atoms): 25 to 372 s each on 16 vCPUs (AMD EPYC, Intel Xeon).", "r²SCAN+rVV10 single point of a slab in our DFT code (148 atoms): 501 s on 60 vCPUs (AMD EPYC).", "r²SCAN+rVV10 single point of a slab in our DFT code, 2 runs (60 to 88 atoms): 41 to 156 s each on 16 vCPUs (AMD EPYC)."]}